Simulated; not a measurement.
{"material": "amorphous Si₇₅Sc₂₅ oxide", "family": "silicate, aluminate and oxynitride glasses", "design": {"Al": 0, "Mg": 0, "Sr": 0, "La": 0, "Y": 0, "Sc": 25, "Ta": 0, "Ti": 0, "nitrogen": 0}, "nominal_atomic_percent": {"Si": 26.09, "Sc": 8.7, "O": 65.22}, "method": "One small cell of this glass, which a learned potential quenched from the melt. r²SCAN in the DFT code relaxed the atoms without spin, in a cell whose volume the potential had set, and HSE06 was run on the result. A gap lies between a cell's highest filled and lowest empty levels at Γ, so tail and defect states count. The formation energy is from the elements' crystals and O₂ and N₂ molecules, with no correction. The quench is many orders of magnitude faster than any real melt's, and the glass has no hydrogen or pores, so a deposited film may be denser or lighter. This composition may crystallise or unmix when it is really melted.", "check_against_measurements": "None of these values has been checked against measurements.", "atoms_in_the_cell": {"O": 54, "Sc": 8, "Si": 21}, "shows_crystalline_order": false, "formation_energy_ev_per_atom": -3.078, "r2scan_gap_ev": 4.586, "hse06_gap_ev": 5.81, "relaxation": {"converged": true, "steps": 7, "energy_change_ev": -0.114, "largest_force_left_ev_per_angstrom": 0.039}, "structure_from_the_learned_potential": {"cubic_cell_side_angstrom": 10.641, "positions_angstrom": {"O": [[3.372, 7.052, 3.113], [6.555, 6.096, 7.033], [4.839, 5.262, 4.497], [9.185, 0.31, 8.561], [5.73, 0.31, 4.439], [1.104, 0.535, 8.449], [5.294, 3.222, 10.49], [1.031, 5.954, 8.109], [5.488, 8.25, 7.734], [0.716, 3.23, 3.697], [10.353, 9.687, 6.604], [8.802, 10.445, 4.438], [6.73, 4.119, 8.563], [5.935, 6.317, 9.763], [4.246, 8.227, 0.093], [4.738, 1.041, 2.02], [2.906, 2.68, 0.826], [7.66, 1.897, 6.765], [6.875, 10.358, 7.496], [7.058, 1.643, 9.315], [3.813, 5.808, 0.783], [0.661, 0.492, 4.658], [6.119, 9.518, 2.196], [9.991, 3.064, 6.873], [9.178, 5.674, 7.513], [6.113, 7.004, 1.557], [9.834, 5.294, 10.02], [2.708, 4.587, 5.665], [10.075, 1.229, 2.541], [0.22, 8.818, 9.073], [2.912, 8.062, 8.03], [7.922, 4.349, 5.672], [9.896, 4.159, 1.794], [2.928, 10.547, 10.387], [6.322, 9.636, 9.869], [3.775, 3.199, 3.374], [2.177, 1.188, 2.752], [7.397, 1.13, 2.561], [8.432, 6.946, 5.353], [10.19, 5.872, 3.7], [10.447, 2.826, 10.133], [10.405, 8.446, 4.312], [4.049, 10.122, 6.578], [8.774, 2.382, 4.474], [5.767, 7.697, 4.055], [1.659, 5.23, 2.252], [4.682, 2.753, 5.77], [1.803, 7.532, 0.86], [3.829, 7.432, 5.783], [8.219, 7.754, 2.932], [2.106, 3.355, 8.954], [7.95, 3.567, 0.228], [4.257, 5.2, 8.273], [8.09, 8.098, 8.532]], "Sc": [[2.215, 8.702, 9.894], [0.174, 4.151, 8.359], [2.707, 5.951, 7.136], [1.614, 1.691, 9.952], [5.343, 0.941, 6.196], [3.596, 4.068, 10.07], [9.772, 7.007, 8.836], [4.808, 10.15, 0.301]], "Si": [[5.869, 5.481, 8.35], [5.065, 6.871, 0.352], [2.567, 6.484, 1.789], [0.294, 4.633, 2.921], [8.732, 1.135, 3.478], [10.251, 9.92, 5.011], [4.434, 6.819, 4.349], [9.529, 3.951, 0.251], [7.801, 0.934, 8.089], [6.007, 0.382, 2.901], [6.754, 8.97, 8.471], [9.331, 7.231, 4.043], [3.958, 3.898, 4.884], [10.559, 10.157, 8.151], [8.673, 2.963, 5.981], [6.758, 3.146, 9.871], [8.03, 5.783, 6.408], [6.626, 8.001, 2.719], [0.768, 1.598, 3.438], [4.08, 8.597, 7.022], [3.427, 2.105, 2.25]]}}, "structure_relaxed_by_dft": {"cubic_cell_side_angstrom": 10.641, "positions_angstrom": {"O": [[3.385, 7.053, 3.105], [6.54, 6.102, 7.033], [4.863, 5.277, 4.505], [9.203, 0.311, 8.529], [5.729, 0.329, 4.449], [1.127, 0.472, 8.469], [5.315, 3.179, 10.454], [1.096, 5.894, 8.154], [5.475, 8.255, 7.755], [0.716, 3.262, 3.73], [10.33, 9.673, 6.59], [8.79, 10.454, 4.403], [6.809, 4.16, 8.589], [5.933, 6.311, 9.761], [4.214, 8.219, 0.073], [4.718, 1.031, 2.037], [2.911, 2.671, 0.841], [7.636, 1.876, 6.725], [6.866, 10.35, 7.494], [7.103, 1.667, 9.27], [3.812, 5.805, 0.776], [0.622, 0.518, 4.681], [6.129, 9.54, 2.21], [9.958, 3.071, 6.894], [9.213, 5.743, 7.447], [6.104, 7.035, 1.54], [9.813, 5.235, 9.968], [2.731, 4.602, 5.678], [10.069, 1.265, 2.55], [0.205, 8.774, 9.038], [2.915, 8.049, 8.012], [7.888, 4.353, 5.693], [9.935, 4.157, 1.769], [2.92, 10.515, 10.408], [6.269, 9.679, 9.868], [3.769, 3.208, 3.4], [2.148, 1.225, 2.783], [7.383, 1.164, 2.563], [8.373, 6.943, 5.302], [10.171, 5.882, 3.678], [10.464, 2.797, 10.123], [10.381, 8.445, 4.311], [4.052, 10.147, 6.601], [8.804, 2.403, 4.476], [5.781, 7.705, 4.044], [1.667, 5.241, 2.267], [4.714, 2.778, 5.792], [1.787, 7.526, 0.862], [3.842, 7.443, 5.773], [8.222, 7.774, 2.895], [2.151, 3.283, 8.971], [7.962, 3.525, 0.258], [4.273, 5.145, 8.283], [8.064, 8.106, 8.603]], "Sc": [[2.202, 8.699, 9.876], [0.22, 4.11, 8.353], [2.732, 5.96, 7.147], [1.615, 1.658, 9.956], [5.351, 0.96, 6.203], [3.608, 4.042, 10.085], [9.745, 6.979, 8.851], [4.78, 10.117, 0.345]], "Si": [[5.874, 5.466, 8.353], [5.052, 6.872, 0.336], [2.575, 6.491, 1.787], [0.299, 4.643, 2.918], [8.721, 1.161, 3.474], [10.225, 9.925, 5.005], [4.448, 6.829, 4.344], [9.538, 3.913, 0.235], [7.818, 0.921, 8.046], [5.998, 0.404, 2.916], [6.731, 8.982, 8.487], [9.311, 7.235, 4.026], [3.984, 3.915, 4.905], [10.562, 10.13, 8.141], [8.655, 2.97, 5.987], [6.793, 3.143, 9.858], [8.011, 5.799, 6.394], [6.627, 8.011, 2.707], [0.743, 1.63, 3.475], [4.079, 8.612, 7.017], [3.411, 2.119, 2.276]]}}, "run_times": ["a learned potential's quench at 7 K/ps in LAMMPS, 4 melts to a run, 4 runs (397 to 402 atoms): 2,736 to 2,827 s each on 4 vCPUs (Intel Xeon).", "a learned potential's quench of 6 small cells in LAMMPS (78 atoms): 207 s on 4 vCPUs (AMD EPYC).", "r²SCAN relaxation, 6 runs (78 to 83 atoms): 25 to 182 s each on 16 vCPUs (AMD EPYC, Intel Xeon).", "r²SCAN single point, 6 runs (78 to 83 atoms): 8 to 9 s each on 16 vCPUs (AMD EPYC, Intel Xeon).", "HSE06 single point, 6 runs (78 to 83 atoms): 13 to 22 s each on 16 vCPUs (AMD EPYC, Intel Xeon)."]}